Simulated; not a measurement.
{"property": "how strain changes a point defect's energies", "host": "bixbyite In2O3", "formula": "In2O3", "defect": "N on a site of O paired with Sn on a site of In", "symbol": "N_O–Sn_In", "method": "Plane-wave PAW DFT, in a supercell of 160 sites with one k-point away from Γ, Gaussian smearing of 0.01 eV and no symmetry, at 0 K and without vibrations, dispersion or spin–orbit coupling. Each charge starts from its own lowest site, structure and spin, which a search of many sites, rebonded shapes and random moves had found in r²SCAN and HSE06, without strain and with an older build. HSE06 relaxed the atoms to 0.005 eV/Å without strain, and to 0.01 at each strain of the series. DD-r²SCAN and r²SCAN each moved the atoms again, without strain. Each method has its own lattice and elastic constants, and its cutoff's middle is 510 eV in HSE06, 570 eV in DD-r²SCAN and 570 eV in r²SCAN. DD-r²SCAN is a dielectric-dependent global hybrid on r²SCAN, whose 23.2% of exact exchange is the inverse of r²SCAN's optical permittivity. Each relaxed cell was searched for lower electronic states, with an open shell's net spin held. A strained one starts from the unstrained structure and magnetic order, so another form may come lower under strain. Dipoles come from the stress less the perfect supercell's, averaged over the defect's own symmetry. Charged formation energies have Kumagai and Oba's correction, with r²SCAN's static permittivity and its slope in the strain. Their dipoles take the band edge's own slope, in place of the program's estimated offset.", "known_error": "Against measurements, and as a share of their mean size, HSE06 missed the volumes of 12 dopants in Si, Ge, GaAs and diamond by 20% on average, the pressure shifts of 16 levels in Si, Ge, GaAs and InP by 19%, and the traceless dipoles of 6 defects in Si and diamond by 26%, with every clear sign right. Most of those levels' shifts are largely the band's own. No other host was checked, and so no oxide or nitride.", "definitions": "Strain and stress are positive in tension. The conventional cell's a lies along x and its b in the plane of x and y, and tensors are listed as xx, yy, zz, yz, xz and xy. The elastic dipole is minus the formation energy's slope in the strain, with the atoms' chemical potentials fixed. The relaxation volume is that energy's slope in the pressure, where 1 Å³ is 6.24 meV/GPa. It's the crystal's change of volume at a fixed number of sites. An atom's listed neighbours are only its nearest, and may leave out bonds that are over about a tenth longer. A charged defect's values depend on where its electrons go, and have the Fermi level tied to the valence band's top unless they name the conduction band. Where a strain splits either edge, dipoles and slopes take its mean, while the series takes the highest valence state and the lowest conduction one. Under biaxial strain the crystal is a film on the named plane with a free face, and under uniaxial stress a bar along the named direction with free sides, both by linear elasticity. Planes or directions that are alike in HSE06 are listed apart where another method tells them apart. They may be alike only by chance. Otherwise that method's state has less symmetry, or a slight distortion was averaged away in HSE06, and then which of them is singled out is arbitrary. Slopes are for the printed orientation under each equivalent plane or direction. The series takes at each sign the one that lowers the energy most, as if the defect could turn. Each charge is oriented and turned by itself, so the difference of two charges' printed slopes needn't be a level's. The values hold only for the printed form and its copies under the host's symmetry. Any form on an unlike site or along an unlike bond wasn't strained, though it can lie close in energy and have slopes of the other sign.", "notes": ["At the charge +2: In the search this pair lay above its separated parts at every Fermi level, so it isn't bound, and would last only while they can't move.", "By the search it can also take the charge +3 and +5, at which it wasn't strained.", "All the methods share a supercell and k-point that needn't have the host's symmetry. Where an unpaired electron has nearly equal orbitals to choose from, that can pick one or turn the dipole."], "host_crystal": {"space_group": "Ia-3", "a_b_c_Å": {"HSE06": [10.139, 10.139, 10.139], "DD-r²SCAN": [10.079, 10.079, 10.079], "r²SCAN": [10.157, 10.157, 10.157]}, "volume_per_atom_Å3": {"HSE06": 13.03, "DD-r²SCAN": 12.8, "r²SCAN": 13.1}, "bulk_modulus_GPa": {"HSE06": 171, "DD-r²SCAN": 186, "r²SCAN": 169}, "elastic_constants_in_HSE06_GPa": {"C11": 260, "C12": 127, "C44": 67}, "band_gap_eV": {"HSE06": 2.64, "DD-r²SCAN": 3.67, "r²SCAN": 1.67}, "gap_under_pressure_meV_per_GPa": {"HSE06": 37.1, "DD-r²SCAN": 35.6, "r²SCAN": 33.7}, "dipole_to_add_per_unit_charge_for_the_conduction_band_in_HSE06_eV": [6.3, 6.3, 6.3, 0.0, 0.0, 0.0]}, "states": [{"charge": 2, "net_spin_μB": 0, "structure_in_HSE06": {"point_group_within_0.1_Å": "1", "in_words": "One Sn has 5 O at 2.04 to 2.14 Å and 1 N at 2.19 Å, and lies on a site of In, which in the perfect crystal has 6 neighbours at a mean 2.19 Å. One N has 1 O at 1.54 Å, 2 In at 2.14 to 2.29 Å and 1 Sn at 2.19 Å, and lies 0.70 Å from a site of O, which in the perfect crystal has 4 neighbours at a mean 2.18 Å. The host's other largest moves are O by 0.86 Å.", "nearest_atoms_Å": ["N -0.14 0.93 -0.56", "Sn 0.15 -0.93 0.57", "O 0.98 1.97 -0.45", "O 1.62 0.03 1.60", "O 1.58 -2.06 -0.38", "O -0.59 -2.47 1.80", "O -1.08 -1.95 -0.83", "In 0.39 1.50 -2.56", "O -1.09 0.17 1.93", "In -2.04 1.61 0.52"]}, "Bader_charges_and_volumes_in_HSE06": "Sn +2.48 e and 10.8 Å³; N -0.95 e and 12.8 Å³; the perfect host's In +1.97 e and 12.1 Å³; the perfect host's O -1.32 e and 13.6 Å³", "elastic_dipole_eV": {"HSE06": [-0.2, -2.8, 7.9, 0.3, 1.8, -3.1], "DD-r²SCAN": [-0.4, -3.1, 8.1, 0.1, 1.6, -3.3], "r²SCAN": [0.3, -2.2, 8.3, 0.1, 1.5, -3.0]}, "relaxation_volume_Å3": {"HSE06": 1.5, "DD-r²SCAN": 1.3, "r²SCAN": 2.0}, "relaxation_volume_with_the_Fermi_level_at_the_conduction_band_Å3": {"HSE06": 13.4, "DD-r²SCAN": 12.7, "r²SCAN": 12.8}, "slopes_of_the_formation_energy": {"meV_per_%_of_biaxial_strain": {"(0 0 1)": {"HSE06": 108, "DD-r²SCAN": 116, "r²SCAN": 102}, "(0 1 0)": {"HSE06": -105, "DD-r²SCAN": -107, "r²SCAN": -108}, "(1 0 0)": {"HSE06": -53, "DD-r²SCAN": -54, "r²SCAN": -59}}, "meV_per_%_of_strain_under_uniaxial_stress": {"[1 1 0]": {"HSE06": 78, "DD-r²SCAN": 83, "r²SCAN": 74}, "[1 -1 0]": {"HSE06": -5, "DD-r²SCAN": -3, "r²SCAN": -5}, "[1 0 -1]": {"HSE06": -11, "DD-r²SCAN": -16, "r²SCAN": -17}, "[1 0 1]": {"HSE06": -59, "DD-r²SCAN": -58, "r²SCAN": -56}, "[0 1 -1]": {"HSE06": -14, "DD-r²SCAN": -18, "r²SCAN": -19}, "[0 1 1]": {"HSE06": -22, "DD-r²SCAN": -20, "r²SCAN": -21}}}}, {"charge": 1, "net_spin_μB": 1, "structure_in_HSE06": {"point_group_within_0.04_Å": "1", "in_words": "One N has 1 Sn at 2.12 Å, 2 In at 2.17 to 2.22 Å and 1 In at 2.51 Å, and lies 0.21 Å from a site of O, which in the perfect crystal has 4 neighbours at a mean 2.18 Å. One Sn has 5 O at 2.07 to 2.10 Å and 1 N at 2.12 Å, and lies on a site of In, which in the perfect crystal has 6 neighbours at a mean 2.18 Å. The largest moments, in μB, are 0.73 on N.", "nearest_atoms_Å": ["N 0.42 -0.62 0.75", "Sn -0.42 0.62 -0.74", "O -1.29 1.90 -2.12", "O -1.80 1.52 0.54", "O 0.87 2.04 0.12", "O 0.97 -0.33 -2.00", "O -1.72 -0.76 -1.67", "In -0.43 -2.32 1.78", "In 2.13 0.61 1.45", "In 1.83 -2.00 -0.80"]}, "Bader_charges_and_volumes_in_HSE06": "N -1.18 e and 14.5 Å³; Sn +2.50 e and 10.5 Å³", "elastic_dipole_eV": {"HSE06": [-0.3, 1.8, -0.5, 0.4, -0.8, -0.4], "DD-r²SCAN": [-0.2, 2.1, -0.5, 0.5, -0.8, -0.4], "r²SCAN": [-0.3, 2.1, -0.6, 0.3, -0.5, -0.2]}, "relaxation_volume_Å3": {"HSE06": 0.3, "DD-r²SCAN": 0.4, "r²SCAN": 0.4}, "relaxation_volume_with_the_Fermi_level_at_the_conduction_band_Å3": {"HSE06": 6.3, "DD-r²SCAN": 6.1, "r²SCAN": 5.8}, "slopes_of_the_formation_energy": {"meV_per_%_of_biaxial_strain": {"(0 0 1)": {"HSE06": -21, "DD-r²SCAN": -24, "r²SCAN": -24}, "(0 1 0)": {"HSE06": 26, "DD-r²SCAN": 28, "r²SCAN": 29}, "(1 0 0)": {"HSE06": -16, "DD-r²SCAN": -17, "r²SCAN": -18}}, "meV_per_%_of_strain_under_uniaxial_stress": {"[1 1 0]": {"HSE06": -2, "DD-r²SCAN": -3, "r²SCAN": -5}, "[1 -1 0]": {"HSE06": -13, "DD-r²SCAN": -14, "r²SCAN": -11}, "[1 0 -1]": {"HSE06": -2, "DD-r²SCAN": -1, "r²SCAN": 3}, "[1 0 1]": {"HSE06": 19, "DD-r²SCAN": 20, "r²SCAN": 16}, "[0 1 -1]": {"HSE06": 1, "DD-r²SCAN": 0, "r²SCAN": -2}, "[0 1 1]": {"HSE06": -11, "DD-r²SCAN": -12, "r²SCAN": -10}}}}, {"charge": 0, "net_spin_μB": 0, "structure_in_HSE06": {"point_group_within_0.1_Å": "1", "in_words": "One Sn has 1 N at 2.06 Å and 5 O at 2.11 to 2.12 Å, and lies on a site of In, which in the perfect crystal has 6 neighbours at a mean 2.18 Å. One N has 1 Sn at 2.06 Å and 3 In at 2.12 to 2.18 Å, and lies on a site of O, which in the perfect crystal has 4 neighbours at a mean 2.18 Å.", "nearest_atoms_Å": ["N 0.66 -0.46 -0.64", "Sn -0.66 0.46 0.64", "O 0.61 1.87 1.60", "O -2.07 -0.87 -0.19", "O 0.18 -0.80 2.12", "O -1.62 1.80 -0.69", "O -2.04 1.36 1.97", "In 1.81 0.47 -2.16", "In 1.48 -2.02 0.62", "In -0.66 -1.70 -1.85"]}, "Bader_charges_and_volumes_in_HSE06": "Sn +2.47 e and 10.7 Å³; N -1.57 e and 14.6 Å³", "elastic_dipole_eV": {"HSE06": [-0.3, -0.2, -0.5, -0.4, -0.3, 0.5], "DD-r²SCAN": [-0.3, -0.3, -0.4, -0.4, -0.3, 0.5], "r²SCAN": [-0.1, -0.1, -0.3, -0.4, -0.2, 0.5]}, "relaxation_volume_Å3": {"HSE06": -0.3, "DD-r²SCAN": -0.3, "r²SCAN": -0.2}, "slopes_of_the_formation_energy": {"meV_per_%_of_biaxial_strain": {"(0 0 1)": {"HSE06": 1, "DD-r²SCAN": 2, "r²SCAN": 0}, "(0 1 0)": {"HSE06": 5, "DD-r²SCAN": 5, "r²SCAN": 3}, "(1 0 0)": {"HSE06": 4, "DD-r²SCAN": 4, "r²SCAN": 2}}, "meV_per_%_of_strain_under_uniaxial_stress": {"[1 1 0]": {"HSE06": -7, "DD-r²SCAN": -6, "r²SCAN": -6}, "[1 -1 0], [0 1 1]": {"HSE06": 7, "DD-r²SCAN": 7, "r²SCAN": 6}, "[1 0 -1]": {"HSE06": -2, "DD-r²SCAN": -2, "r²SCAN": -2}, "[1 0 1]": {"HSE06": 5, "DD-r²SCAN": 6, "r²SCAN": 4}, "[0 1 -1]": {"HSE06": -4, "DD-r²SCAN": -4, "r²SCAN": -5}}}}], "levels": [{"transition": "(+2/+1)", "notes": ["These charges' lowest forms are different centres, on unlike sites, along unlike axes or with their parts exchanged. So this level and its shifts hold only if the defect can move from one to the other."], "above_the_valence_band_eV": {"HSE06": 1.18, "DD-r²SCAN": 1.37, "r²SCAN": 0.25}, "growth_of_its_distance_from_the_valence_band_meV_per_GPa": {"HSE06": -7, "DD-r²SCAN": -6, "r²SCAN": -10}, "growth_of_its_distance_from_the_conduction_band_meV_per_GPa": {"HSE06": 45, "DD-r²SCAN": 41, "r²SCAN": 44}}, {"transition": "(+1/0)", "above_the_valence_band_eV": {"HSE06": 1.38, "DD-r²SCAN": 1.97, "r²SCAN": 0.75}, "growth_of_its_distance_from_the_valence_band_meV_per_GPa": {"HSE06": -4, "DD-r²SCAN": -4, "r²SCAN": -3}, "growth_of_its_distance_from_the_conduction_band_meV_per_GPa": {"HSE06": 41, "DD-r²SCAN": 40, "r²SCAN": 37}}], "agreement_of_the_methods": "Each of the defect's volumes and slopes has 3 methods. Of the 21 that aren't close to zero, they agree on every sign, and their range is a median 11% of the largest size. They agree on the order of the charges' volumes.", "series_in_HSE06": {"hydrostatic_pressure": {"volume_change_%": [-1.5, 0.0, 1.5], "pressure_GPa": [2.66, 0.0, -2.47], "band_gap_eV": [2.734, 2.637, 2.543], "charge_+2": {"change_in_formation_energy_meV": [24, 0, -25], "the_same_at_the_conduction_band_meV": [217, 0, -214], "mean_distance_from_Sn_to_its_5_nearest_O_Å": [2.087, 2.096, 2.104], "mean_distance_from_N_to_its_1_nearest_O_Å": [1.542, 1.544, 1.545]}, "charge_+1": {"change_in_formation_energy_meV": [5, 0, -5], "the_same_at_the_conduction_band_meV": [102, 0, -100], "mean_distance_from_N_to_its_1_nearest_Sn_Å": [2.107, 2.116, 2.124], "mean_distance_from_Sn_to_its_5_nearest_O_Å": [2.087, 2.095, 2.104]}, "charge_0": {"change_in_formation_energy_meV": [-6, 0, 5], "mean_distance_from_Sn_to_its_1_nearest_N_Å": [2.055, 2.065, 2.074], "mean_distance_from_N_to_its_1_nearest_Sn_Å": [2.055, 2.065, 2.074]}, "(+2/+1)_between_different_centres_above_the_valence_band_eV": [1.161, 1.18, 1.199], "(+1/0)_above_the_valence_band_eV": [1.367, 1.377, 1.387]}, "biaxial_strain_on_(0 0 1)_unless_another_is_named": {"strain_%": [-2.0, -1.0, 0.0, 1.0, 2.0], "stress_GPa": [-5.54, -2.7, 0.0, 2.56, 4.99], "volume_change_per_unit_strain": 1.02, "band_gap_eV": [2.72, 2.685, 2.637, 2.558, 2.467], "rise_of_the_valence_top_beyond_its_mean_slope_meV": [38, 15, 0, 13, 33], "charge_+2": {"plane": ["(0 0 1)", "(0 0 1)", null, "(0 1 0)", "(0 1 0)"], "change_in_formation_energy_meV": [-152, -80, 0, -80, -151], "the_same_at_the_conduction_band_meV": [13, 16, 0, -239, -492], "mean_distance_from_Sn_to_its_5_nearest_O_Å": [2.084, 2.09, 2.096, 2.101, 2.107], "mean_distance_from_N_to_its_1_nearest_O_Å": [1.537, 1.54, 1.544, 1.541, 1.539]}, "charge_+1": {"plane": ["(0 1 0)", "(0 1 0)", null, "(0 0 1)", "(0 0 1)"], "change_in_formation_energy_meV": [-32, -16, 0, -10, -15], "the_same_at_the_conduction_band_meV": [51, 32, 0, -89, -185], "mean_distance_from_N_to_its_1_nearest_Sn_Å": [2.106, 2.11, 2.116, 2.123, 2.131], "mean_distance_from_Sn_to_its_5_nearest_O_Å": [2.084, 2.089, 2.095, 2.1, 2.104]}, "charge_0": {"plane": ["(0 1 0)", "(0 1 0)", null, "(0 0 1)", "(0 0 1)"], "change_in_formation_energy_meV": [-4, -4, 0, 3, 8], "mean_distance_from_Sn_to_its_1_nearest_N_Å": [2.059, 2.062, 2.065, 2.069, 2.074], "mean_distance_from_N_to_its_1_nearest_Sn_Å": [2.059, 2.062, 2.065, 2.069, 2.074]}, "(+2/+1)_between_different_centres_above_the_valence_band_eV": [1.3, 1.244, 1.18, 1.25, 1.316], "(+1/0)_above_the_valence_band_eV": [1.405, 1.389, 1.377, 1.389, 1.4]}, "uniaxial_stress_along_[1 1 0]_unless_another_is_named": {"strain_%": [-1.0, 0.0, 1.0], "stress_GPa": [-1.81, 0.0, 1.74], "volume_change_per_unit_strain": 0.35, "band_gap_eV": [2.654, 2.637, 2.612], "rise_of_the_valence_top_beyond_its_mean_slope_meV": [5, 0, 3], "charge_+2": {"direction": ["[1 1 0]", null, "[1 0 1]"], "change_in_formation_energy_meV": [-69, 0, -56], "the_same_at_the_conduction_band_meV": [-36, 0, -107], "mean_distance_from_Sn_to_its_5_nearest_O_Å": [2.093, 2.096, 2.097], "mean_distance_from_N_to_its_1_nearest_O_Å": [1.542, 1.544, 1.539]}, "charge_+1": {"direction": ["[1 0 1]", null, "[1 -1 0]"], "change_in_formation_energy_meV": [-14, 0, -10], "the_same_at_the_conduction_band_meV": [3, 0, -35], "mean_distance_from_N_to_its_1_nearest_Sn_Å": [2.112, 2.116, 2.12], "mean_distance_from_Sn_to_its_5_nearest_O_Å": [2.094, 2.095, 2.096]}, "charge_0": {"direction": ["[1 -1 0]", null, "[1 1 0]"], "change_in_formation_energy_meV": [-6, 0, -6], "mean_distance_from_Sn_to_its_1_nearest_N_Å": [2.061, 2.065, 2.064], "mean_distance_from_N_to_its_1_nearest_Sn_Å": [2.061, 2.065, 2.064]}, "(+2/+1)_between_different_centres_above_the_valence_band_eV": [1.235, 1.18, 1.226], "(+1/0)_above_the_valence_band_eV": [1.384, 1.377, 1.381]}}, "run_times": ["HSE06 relaxation and search for lower states of the perfect supercell, in the DFT code (160 atoms): 33 s on one H200.", "HSE06 relaxation and search for lower states, in the DFT code, 3 runs (160 atoms): 34 to 41 s each on one H100.", "HSE06 relaxations and searches for lower states under strain of the perfect supercell, in the DFT code (160 atoms): 53 s on one H100.", "HSE06 relaxations and searches for lower states under strain of the perfect supercell, in the DFT code, 5 runs (160 atoms): 62 to 116 s each on one H200.", "HSE06 relaxations and searches for lower states under strain, in the DFT code, 3 runs (160 atoms): 216 to 269 s each on one H100.", "DD-r²SCAN relaxation and search for lower states of the perfect supercell, in the DFT code (160 atoms): 50 s on one H100.", "DD-r²SCAN relaxation and search for lower states, in the DFT code, 3 runs (160 atoms): 44 to 52 s each on one H100.", "r²SCAN relaxation and search for lower states of the perfect supercell, in the DFT code (160 atoms): 91 s on 16 vCPUs (AMD EPYC).", "r²SCAN relaxation and search for lower states, in the DFT code, 3 runs (160 atoms): 158 to 259 s each on 16 vCPUs (AMD EPYC 9755)."]}